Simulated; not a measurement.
{"formula": "Ca3Lu4O9", "space_group": "R3", "property": "surface energy and band edges", "of": {"face": "(0 1 -1 5)", "terminations": ["LuO, with O at 0.12 Å and Lu at 0.64 Å beneath it as cut", "LuO, with O at 0.12 Å and LuO at 0.65 Å beneath it as cut"]}, "method": {"name": "r²SCAN on a slab", "program": "dft"}, "notes": ["The cut breaks 9.1 Ca–O (2.30 to 2.71 Å) and 9.1 Lu–O (2.15 to 2.17 Å) bonds per nm², for the two new faces together.", "The slab's two sides differ, so its energy and stress are their means, and any pair of numbers is in the order of the terminations.", "The slab is bare and stoichiometric. A learned potential (PET-OMat) chose its cut.", "The remaining notes are on the crystal's structure and ground state.", "The gap in r²SCAN is typically 20 to 30% too narrow, by our tests."], "caution": "Some of these results are doubtful; see the notes after them.", "values": {"mean_surface_energy_J_per_m2": null, "ionisation_energy_eV": null, "electron_affinity_eV": null}, "structure": {"cell": {"a": 5.705, "c": 24.493}, "sites": [["Ca", "3a", 0, 0, 0], ["Ca", "3a", 0, 0, 0.1749], ["Ca", "3a", 0, 0, 0.5614], ["Lu", "3a", 0, 0, 0.3054], ["Lu", "3a", 0, 0, 0.4308], ["Lu", "3a", 0, 0, 0.7431], ["Lu", "3a", 0, 0, 0.8702], ["O", "9b", 0.0246, 0.7167, 0.3701], ["O", "9b", 0.0585, 0.3444, 0.4793], ["O", "9b", 0.0575, 0.7159, 0.919]], "relaxed_in": "r²SCAN", "starting_structure": "a guess, made by putting other elements into another crystal's structure, and relaxing or resizing it with learned potentials", "slab": {"atoms": 80, "thickness_A": 17.4, "surface_cell": {"a": 5.71, "b": 11.94, "gamma": 76.2}}}, "ground_state": {"method": "r²SCAN", "program": "dft", "energy_above_hull_meV_per_atom": 96, "magnetic_order": "none"}, "notes_on_the_results": {"notes": ["As cut, the slab has an electric field inside, from a polar cut or from charge that passes between its sides, and it wasn't relaxed. Another termination of this face needn't have one. Such a field tilts a slab's levels, and makes its energy depend on its thickness. So its figures are unreliable, and none is given as a value."], "on_the_method": {"known_error": "None applies, since it gives no value."}}, "run_times": {"this_property": ["The learned potential PET-OMat, first guess at the structure, which DFT may not use (16 atoms): 6 s on 4 vCPUs (AMD EPYC).", "The learned potential PET-OMat, screening and relaxations of candidate slabs, 6 runs (at most 128 atoms): from 92 s (1 face) to 7.6 min (15 faces) on 16 vCPUs, summing to 22 min.", "r²SCAN single point, 26 runs: from 26 s (32 atoms, 36 k-points) to 15 min (80 atoms, 70 k-points, cell with vacuum) on 16 vCPUs, summing to 2.3 h.", "r²SCAN single point, 6 runs (16 atoms): from 31 s (48 k-points) to 62 s (72 k-points) on 4 vCPUs (Intel Xeon), summing to 4.3 min.", "r²SCAN single point (192 atoms, 20 k-points, cell with vacuum): 37 min on 32 vCPUs (Intel Xeon).", "r²SCAN single point with band energies, 2 runs (16 atoms, bands at 1 k-point): 12 s (32 k-points) and 16 s (25 k-points) on 4 vCPUs (Intel Xeon).", "HSE06 single point with band energies (16 atoms, 25 k-points, bands at 1 k-point): 28 s on 16 vCPUs (Intel Xeon).", "Together these used 62 vCPU-hours.", "These runs were for 10 cuts of its faces together."]}}